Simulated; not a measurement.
{"formula": "Ba4In2Se2S5", "space_group": "P4/mbm", "property": "dielectric response", "method": {"name": "r²SCAN perturbation theory for the field, and r²SCAN+rVV10 finite displacements for the vibrations, at 0 K", "program": "dft", "known_error": "In our tests against measurements, in r²SCAN, electronic permittivities of main-group and closed-shell compounds were typically 4% too high (65 crystals), and static ones under 20 were 4% off (85, mostly measured at room temperature)."}, "notes": ["The indices and the reflectance, at normal incidence, hold well below the gap and above the vibrations, and the polarisability is by Clausius and Mossotti's relation. A single permittivity is a mean over directions, and the single index and the reflectance follow from the mean electronic permittivity. The principal indices are listed lowest first, and the birefringence is their spread.", "Tensors have x along a and y in the plane of a and b, and a Born tensor is that of the atom at its site's listed position, with a row for each direction of the field. An element's sites are numbered in the structure's order.", "The listed frequencies are harmonic, at Γ and transverse, with each degenerate set given once. Stability away from Γ wasn't calculated.", "The remaining notes are on the crystal's structure and ground state.", "The gap in r²SCAN+rVV10 is typically 20 to 30% too narrow, by our tests."], "structure": {"cell": {"a": 8.26, "c": 10.847}, "sites": [["Ba", "4e", 0, 0, 0.2905], ["Ba", "4g", 0.1566, 0.6566, 0], ["In", "4f", 0, 0.5, 0.3464], ["Se", "4h", 0.1738, 0.6738, 0.5], ["S", "2a", 0, 0, 0], ["S", "8k", 0.3416, 0.8416, 0.2006]], "relaxed_in": "r²SCAN+rVV10", "starting_structure": "a guess, made by putting other elements into another crystal's structure, and relaxing or resizing it with learned potentials"}, "values": {"static_permittivity": 12.7, "electronic_permittivity": 5.36, "ionic_permittivity": 7.36, "refractive_index": 2.31, "principal_refractive_indices": [2.273, 2.273, 2.396], "birefringence": 0.123, "reflectance_below_the_gap": 0.157, "electronic_polarisability_Å3_per_formula_unit": 52.3, "static_permittivity_tensor": [[12.5, 0, 0], [0, 12.5, 0], [0, 0, 13.2]], "electronic_permittivity_tensor": [[5.17, 0, 0], [0, 5.17, 0], [0, 0, 5.74]], "born_charges_e": [{"site": "Ba1", "mean": 2.73, "tensor": [[2.81, 0.07, 0], [-0.07, 2.81, 0], [0, 0, 2.58]]}, {"site": "Ba2", "mean": 2.74, "tensor": [[2.7, -0.1, 0], [-0.1, 2.7, 0], [0, 0, 2.82]]}, {"site": "In", "mean": 2.63, "tensor": [[2.32, -0.34, 0], [-0.34, 2.32, 0], [0, 0, 3.27]]}, {"site": "Se", "mean": -1.92, "tensor": [[-1.86, -0.16, 0], [-0.16, -1.86, 0], [0, 0, -2.04]]}, {"site": "S1", "mean": -2.68, "tensor": [[-2.6, 0.25, 0], [-0.25, -2.6, 0], [0, 0, -2.85]]}, {"site": "S2", "mean": -2.42, "tensor": [[-2.33, -0.23, -0.22], [-0.23, -2.33, -0.22], [-0.35, -0.35, -2.61]]}], "infrared_active_frequencies_cm-1": [51, 65, 68, 76, 80, 92, 111, 115, 137, 159, 161, 182, 206, 207, 213, 226, 337, 344], "permittivity_that_each_adds": [0.0, 0.44, 0.47, 0.34, 0.29, 0.03, 0.33, 0.33, 1.62, 1.05, 1.09, 0.22, 0.18, 0.43, 0.13, 0.0, 0.21, 0.2], "other_optical_frequencies_cm-1": [49, 55, 63, 65, 69, 73, 74, 81, 83, 83, 86, 86, 103, 104, 113, 123, 124, 134, 135, 143, 150, 154, 157, 164, 174, 175, 179, 179, 184, 210, 211, 215, 326, 344, 357, 364], "highest_polar_longitudinal_frequency_cm-1": 367}, "ground_state": {"method": "r²SCAN+rVV10", "program": "dft", "energy_above_hull_meV_per_atom": 0, "magnetic_order": "none"}, "notes_on_the_results": {"notes": ["Of the 7.36 that the ions add to the mean permittivity, 1.62 comes from the vibration at 137 cm⁻¹ (kinetic energy 63% S and 20% In), 1.09 from that at 161 cm⁻¹ (79% S and 17% In) and 1.05 from that at 159 cm⁻¹ (86% S and 10% Ba). The lowest vibration that adds 0.1 or more is at 65 cm⁻¹ (50% Se, 31% Ba and 12% In), and adds 0.44. The polar vibrations' mean frequency, weighted by what each adds and taken over inverse squares, is 114 cm⁻¹.", "The lowest optical vibration's kinetic energy is 61% Ba and 23% In, and the highest one's 86% S and 13% In.", "The structure's symmetry forbids piezoelectricity."]}, "run_times": {"this_property": ["r²SCAN+rVV10 finite-difference Γ-point phonons with their ground state (26 atoms, 36 k-points): 3.8 min on 16 vCPUs (Intel Xeon).", "r²SCAN DFPT permittivity and Born charges with their ground state (26 atoms, 36 k-points, further k-points of its own for the field's response): 32 s on 16 vCPUs (AMD EPYC).", "Together these used 70 vCPU-minutes."]}}